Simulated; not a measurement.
{"material": "Fd-3m ZnCr₂O₄(111) on P6₃/mmc Sc₂O₂S(0001)", "family": "junctions of semiconductors and insulators", "design": {"substrate": "Sc2O2S", "film": "ZnCr2O4", "fit": 1}, "method": "One abrupt interface between two stoichiometric slabs in vacuum, at 0 K, with the film strained to the substrate. Indices are on the axes of each space group's standard setting. Each crystal was relaxed beforehand in r²SCAN+rVV10 in VASP. The learned potential PET-MAD ranked its faces and endings, and with D3 chose the arrangement, and but for magnetic metals and some other magnets set the film's thinning and inner displacements and each slab's far face, which DFT holds as they are. r²SCAN+rVV10 in our DFT code (PAW, 480 eV, dipole correction) relaxed up to 6 Å on each side of the interface, and the same atoms of each slab alone, for up to three pairs of endings. The values are those of the pair with the highest work of separation less the cost of its two cuts, which is the potential's less what the bare slabs gain in DFT. Band edges are those of the unstrained bulk crystals in HSE06, plus any spin–orbit shift from r²SCAN in VASP, lined up by the atoms' potentials in each slab's middle, and followed to the interface along any field there.", "check_against_measurements": {"summary": "The valence offsets were compared with published measurements on 103 pairs, whatever face was measured, and the conduction offsets on 40, many of them derived from measured gaps. They were 0.91 and 0.93 eV off (root mean square). Half of the valence offsets were within 0.38 eV, but 19 missed by over 1 eV, and the worst by 3.9 eV. Sorted afterwards, those with a face that is said to be made neutral by a partly filled plane, or with a warning of a field, did no better than predicting no change, and those with a gap of over 6 eV were about 1.2 eV off. The work and the dipole are unchecked. About a fifth of the library was added after this comparison: most of its magnets, ordered alloys and semimetals, every crystal of over 24 atoms, and those with Pr, Nd or a noble gas.", "properties": {"valence offset": {"bar": "missed, with a mean error in a change of 0.92 eV, against a bar of 0.35 and 1.76 for predicting no change", "least_change_taken_as_resolved": "0.95 eV"}, "conduction offset": {"bar": "missed, with a mean error in a change of 0.70 eV, against a bar of 0.35 and 1.42 for predicting no change", "least_change_taken_as_resolved": "0.95 eV"}}}, "warnings": ["HSE06 can miss a magnet's gap by over 1 eV. It makes those of iron(III)'s and chromium(III)'s oxides too wide, and those of manganese(II)'s compounds too narrow.", "Nothing tests how far the two crystals would react in time, or whether this interface could be grown. Other faces, endings or oxygen contents can give very different values."], "caution": "Some of these results are doubtful; see the notes after them.", "substrate": {"formula": "Sc2O2S", "space_group": "P6_3/mmc", "lattice_lengths_A": [3.527, 3.527, 12.538], "face": "(0001)", "cells_in_the_ending": 1, "outer_planes_before_relaxing": "O, Sc at 0.5 Å, S at 2.3 Å", "on_the_relaxed_bare_face": "each element's outermost atom lies at a depth of 0.0 Å for O, 0.6 Å for Sc and 2.4 Å for S", "hse06_gap_eV": 3.24, "r2scan_rvv10_gap_without_spin_orbit_coupling_eV": 2.39, "spin_orbit_coupling_included": false, "bare_ionisation_energy_eV": 5.94, "bare_electron_affinity_eV": 2.7}, "film": {"formula": "ZnCr2O4", "space_group": "Fd-3m", "lattice_lengths_A": [8.343, 8.343, 8.243], "face": "(111)", "cells_in_the_ending": 2, "outer_planes_before_relaxing": "O, Cr at 1.2 Å, Zn₂ at 1.8 Å, O₇ at 2.5 Å", "on_the_relaxed_bare_face": "each element's outermost atom lies at a depth of 0.0 Å for O, 1.1 Å for Cr and 1.2 Å for Zn", "space_group_note": "The group is that without the spins. The cell was relaxed in a magnetic order of lower symmetry.", "note": "The lattice lengths are the unstrained crystal's, and the bare levels the strained film's.", "hse06_gap_eV": 4.26, "r2scan_rvv10_gap_without_spin_orbit_coupling_eV": 2.34, "spin_orbit_coupling_included": false, "bare_ionisation_energy_eV": 7.04, "bare_electron_affinity_eV": 2.78}, "fit": "2 cells of ZnCr₂O₄(111) on 6 of Sc₂O₂S(0001), with [10-1] along [1-100], in 64.7 Å² and 202 atoms; the film is strained by +4.4% and +3.6% in the plane and −2.5% along its normal", "values": {"valence_offset_eV": -0.19, "conduction_offset_eV": 0.82, "work_of_separation_J_per_m2": 1.04, "shortest_distance_across_A": 1.89, "interface_dipole_eV": 0.9, "alignment": "straddling (type I), with the lower conduction edge in Sc₂O₂S and the higher valence edge in Sc₂O₂S"}, "standard_errors": {"work_of_separation_J_per_m2": 0.02, "valence_offset_eV": 0.03, "conduction_offset_eV": 0.03, "interface_dipole_eV": 0.06, "shortest_distance_across_A": 0.02}, "definitions": {"valence_offset_eV": "The film's valence edge less the substrate's.", "conduction_offset_eV": "The film's conduction edge less the substrate's.", "work_of_separation_J_per_m2": "The energy to part the interface into two relaxed slabs, with the film still strained.", "shortest_distance_across_A": "The shortest distance between an atom of the substrate and one of the film.", "interface_dipole_eV": "How far joining raises the film's levels against the substrate's, from where a common vacuum level puts them.", "standard_errors": "Rough allowances for tied endings, a field in a slab, charge in r²SCAN's bands or a semimetal's gap on the k-mesh. They aren't statistical, and leave out the method's own error."}, "search": ["the learned potential PET-MAD, with D3's dispersion, relaxed 32 placings of 2 pairs of endings, and has a work of separation of 1.07 J/m² for this one", "Sc₂O₂S ends, before relaxing and in one cell of its face, in O, Sc at 0.5 Å, S at 2.3 Å", "ZnCr₂O₄(111) is made neutral by a partly filled outer plane, and ends, before relaxing and in 2 cells of its face, in O, Cr at 1.2 Å, Zn₂ at 1.8 Å, O₇ at 2.5 Å", "the potential has no spin, and was given Ga in place of Cr"], "other_endings": ["in the same DFT with ZnCr₂O₄ ending in O, Cr at 1.3 Å, Zn₂ at 1.9 Å, O₇ at 2.5 Å, which ranks 0.13 J/m² behind: valence offset −0.13 eV, conduction offset +0.89 eV, dipole +0.79 eV and work of separation 1.08 J/m², with a bare ionisation energy of 6.85 eV for ZnCr₂O₄ and Cr–O nearest across (its joined cell's furthest atom, of O, moved 1.33 Å; less sure, for a rearranged joined cell and a rearranged bare slab)", "another pair of endings ties with the first, in this ranking or in the potential's alone, so its values could have come first"], "bonding": "shortest distance across 1.89 Å (Cr–O, the film's atom first); contacts within 1.17 times their covalent radii and 0.7 Å of both atoms' shortest: Cr–O 1.5 per nm² at 1.89 Å, Zn–O 3.1 per nm² at 1.94–2.08 Å, O–Sc 4.6 per nm² at 2.13–2.23 Å", "magnetism": ["bulk ZnCr₂O₄ is antiferromagnetic, with 2.8 µB on Cr, which came lowest from 2 collinear starts in VASP's r²SCAN before it was relaxed, by 16 meV for each magnetic atom; longer and non-collinear orders weren't tried, and the real crystal's may differ", "in our DFT code's spheres, which differ from VASP's, its magnetic atoms nearest the interface have 2.3 µB on Cr, against 2.1 µB on Cr at the bare face; inside the slab they have 2.4 µB on Cr", "ZnCr₂O₄'s cells are counted as magnetic ones, and its slab's moments needn't cancel", "ZnCr₂O₄'s edges leave out spin–orbit coupling", "with spins started as in the bulk, the joined cell has 0.0 µB, and its parts 0.0"], "moments_of_the_structures_atoms_bohr_magnetons": [-0.0, 0.0, 0.0, 0.0, 0.0, -0.0, -0.0, -0.0, -0.0, -0.0, -0.0, -0.0, -0.0, -0.0, 0.0, 0.0, 0.0, 0.0, 0.0, -0.0, -0.0, -0.0, 0.0, -0.0, -0.0, -0.0, -0.0, 0.0, -0.0, 0.0, -0.0, 0.0, 0.0, 0.0, -0.0, -0.0, -0.0, -0.0, -0.0, 0.0, -0.0, -0.0, -0.0, -0.01, -0.02, 0.0, 0.0, 0.0, 0.0, 0.0, -0.0, -0.0, 0.0, -0.0, -0.0, 0.0, -0.0, 0.0, -0.01, -0.0, 0.0, 0.0, -0.0, 0.0, 0.0, -0.0, 0.0, 0.0, -0.0, 0.0, -0.0, -0.0, 0.0, -0.0, -0.0, -0.0, -0.0, 0.0, -0.0, -0.0, -0.0, 0.0, -0.0, -0.0, -0.0, 0.0, 0.0, 0.0, -0.0, -0.0, 0.03, -2.14, -0.01, 0.0, -0.01, -0.06, 0.0, 0.02, 0.01, 0.01, -0.01, 2.33, 2.39, -2.44, 2.32, 2.31, -2.27, -0.01, -0.01, 0.0, 0.01, -0.0, -0.02, 0.0, -0.01, -0.0, -0.0, -2.4, -2.38, -0.0, -0.0, -0.01, -0.01, -0.01, -0.01, 0.01, 0.0, 0.0, 0.0, 2.44, 2.45, -2.44, 2.44, 2.45, -2.44, 0.0, 0.0, 0.0, 0.0, -0.01, -0.01, -0.01, -0.01, -0.0, -0.0, -2.4, -2.4, -0.0, -0.0, -0.01, -0.01, -0.01, -0.01, 0.0, 0.0, 0.0, 0.0, 2.44, 2.45, -2.44, 2.44, 2.45, -2.44, 0.0, 0.0, 0.0, 0.0, -0.01, -0.01, -0.01, -0.01, -0.0, -0.0, -2.38, -2.39, -0.0, -0.0, 0.0, -0.02, -0.01, -0.02, 0.01, 0.0, -0.0, 0.0, 2.4, 2.31, -2.28, 2.43, 2.37, -2.4, -0.0, 0.01, 0.0, -0.01, -0.01, -0.01, -0.03, 0.0, -0.0, -2.26, 0.0], "structure": {"cell_A": [[0.0, 6.11, 0.0], [-10.582, 0.0, 0.0], [0.0, 0.0, 51.84]], "symbols": "O Sc S Sc O O Sc S Sc O O Sc S Sc O O Sc S Sc O O Sc S Sc O O Sc S Sc O O Sc S Sc O O Sc S Sc O O Sc S Sc O O Sc S Sc O O Sc S Sc O O Sc S Sc O O Sc S Sc O O Sc S Sc O O Sc S Sc O O Sc S Sc O O Sc S Sc O O Sc S Sc O O Cr Zn Zn O O O O O O O Cr Cr Cr Cr Cr Cr O O O O O O O O Zn Zn Cr Cr Zn Zn O O O O O O O O Cr Cr Cr Cr Cr Cr O O O O O O O O Zn Zn Cr Cr Zn Zn O O O O O O O O Cr Cr Cr Cr Cr Cr O O O O O O O O Zn Zn Cr Cr Zn Zn O O O O O O O O Cr Cr Cr Cr Cr Cr O O O O O O O Zn Zn Cr O", "substrate_atoms": 90, "positions_from_the_learned_potential_A": [[-7.06, 2.04, 6.55], [-5.3, 1.02, 7.13], [-7.06, 6.11, 8.91], [-5.29, 1.02, 10.7], [-7.06, 2.04, 11.22], [-5.29, 1.02, 12.85], [-7.05, 2.04, 13.37], [-7.05, -0.0, 15.16], [-7.05, 2.04, 16.96], [-5.29, 1.02, 17.48], [-7.06, 2.03, 19.11], [-5.29, 1.03, 19.61], [-7.1, 6.02, 21.38], [-5.5, 0.84, 23.07], [-7.1, 1.9, 23.75], [-8.82, 5.09, 6.55], [-7.06, 4.07, 7.13], [-8.82, 3.05, 8.91], [-7.06, 4.07, 10.7], [-8.82, 5.09, 11.22], [-7.05, 4.07, 12.85], [-8.82, 5.09, 13.37], [-8.82, 3.05, 15.16], [-8.82, 5.09, 16.96], [-7.05, 4.07, 17.48], [-8.81, 5.07, 19.1], [-7.05, 4.05, 19.62], [-8.86, 3.01, 21.44], [-7.13, 3.9, 23.16], [-8.78, 5.05, 23.79], [-3.53, 2.04, 6.55], [-1.77, 1.02, 7.13], [-3.53, 6.11, 8.91], [-1.77, 1.02, 10.7], [-3.53, 2.04, 11.22], [-1.76, 1.02, 12.85], [-3.53, 2.04, 13.37], [-3.53, -0.0, 15.16], [-3.53, 2.04, 16.96], [-1.76, 1.02, 17.48], [-3.53, 2.05, 19.1], [-1.75, 1.04, 19.61], [-3.54, 0.05, 21.33], [-1.83, 1.24, 23.22], [-2.87, 2.89, 24.15], [-5.29, 5.09, 6.55], [-3.53, 4.07, 7.13], [-5.3, 3.05, 8.91], [-3.53, 4.07, 10.7], [-5.3, 5.09, 11.22], [-3.53, 4.07, 12.85], [-5.29, 5.09, 13.37], [-5.29, 3.05, 15.16], [-5.29, 5.09, 16.96], [-3.53, 4.07, 17.48], [-5.3, 5.08, 19.11], [-3.53, 4.08, 19.64], [-5.26, 3.01, 21.49], [-3.28, 4.62, 23.37], [-5.57, 4.94, 23.95], [-0.0, 2.04, 6.55], [-8.82, 1.02, 7.13], [-0.0, 6.11, 8.91], [-8.82, 1.02, 10.7], [-0.0, 2.04, 11.22], [-8.82, 1.02, 12.85], [-0.0, 2.04, 13.37], [0.0, 0.0, 15.16], [-0.0, 2.04, 16.96], [-8.82, 1.02, 17.48], [-0.0, 2.05, 19.1], [-8.84, 1.01, 19.62], [-10.55, 0.05, 21.4], [-8.88, 0.94, 23.28], [-0.0, 2.05, 23.98], [-1.77, 5.09, 6.55], [-0.0, 4.07, 7.13], [-1.77, 3.05, 8.91], [-0.0, 4.07, 10.7], [-1.77, 5.09, 11.22], [-0.0, 4.07, 12.85], [-1.76, 5.09, 13.37], [-1.76, 3.05, 15.16], [-1.76, 5.09, 16.96], [-0.0, 4.07, 17.48], [-1.76, 5.1, 19.1], [-0.0, 4.09, 19.63], [-1.74, 3.14, 21.42], [-10.54, 4.13, 23.29], [-1.44, 5.37, 23.74], [-2.49, 0.39, 45.29], [-2.25, 5.23, 44.07], [-2.25, 1.88, 44.21], [-5.69, 5.13, 43.04], [-3.79, 5.09, 42.83], [-1.73, 3.56, 43.46], [-6.61, 0.64, 42.75], [-1.36, 0.25, 42.78], [-6.61, 3.51, 42.77], [-3.83, 1.97, 42.77], [-9.1, 5.17, 42.64], [-5.62, 2.06, 42.0], [-3.01, 0.46, 41.67], [-3.01, 3.51, 41.81], [-0.24, 5.26, 41.72], [-8.17, 3.73, 41.7], [-8.14, 0.43, 41.66], [-2.08, 4.96, 40.77], [-7.64, 2.08, 40.81], [-4.66, 0.63, 40.62], [-9.99, 3.75, 40.71], [-2.28, 2.03, 40.64], [-4.69, 3.37, 40.67], [-7.53, 5.11, 40.48], [-9.93, 0.43, 40.58], [-5.55, 5.06, 40.02], [-0.36, 2.1, 40.07], [-3.93, 2.03, 39.43], [-9.21, 5.1, 39.37], [-2.16, 5.07, 38.78], [-7.46, 2.03, 38.8], [-5.51, 2.0, 38.18], [-3.16, 0.65, 38.19], [-0.22, 5.06, 38.18], [-8.45, 3.71, 38.19], [-3.11, 3.41, 38.15], [-8.4, 0.35, 38.15], [-5.7, 5.06, 38.09], [-0.4, 2.0, 38.09], [-7.45, 5.07, 37.06], [-4.81, 3.54, 37.06], [-4.81, 0.48, 37.06], [-2.16, 2.01, 37.06], [-10.1, 0.48, 37.06], [-10.1, 3.54, 37.06], [-3.92, 2.02, 36.03], [-9.21, 5.08, 36.03], [-6.51, 3.67, 35.97], [-1.22, 0.61, 35.97], [-4.11, 5.08, 35.95], [-6.46, 0.32, 35.94], [-9.4, 2.02, 35.95], [-1.17, 3.37, 35.94], [-7.46, 1.99, 35.37], [-2.17, 5.05, 35.37], [-5.7, 5.04, 34.72], [-0.41, 1.99, 34.72], [-3.95, 1.98, 34.08], [-9.24, 5.04, 34.08], [-7.3, 5.01, 33.5], [-4.95, 3.66, 33.51], [-2.01, 1.95, 33.5], [-10.24, 0.6, 33.51], [-4.9, 0.31, 33.47], [-10.19, 3.36, 33.47], [-7.49, 1.95, 33.41], [-2.2, 5.01, 33.41], [-9.25, 1.96, 32.38], [-6.6, 0.44, 32.38], [-6.6, 3.49, 32.38], [-3.95, 5.02, 32.38], [-1.31, 3.49, 32.38], [-1.31, 0.44, 32.38], [-5.71, 5.03, 31.35], [-0.42, 1.97, 31.35], [-8.3, 0.57, 31.3], [-3.01, 3.62, 31.3], [-5.9, 1.97, 31.27], [-8.25, 3.32, 31.26], [-0.61, 5.03, 31.27], [-2.96, 0.27, 31.26], [-9.24, 5.0, 30.64], [-3.96, 1.94, 30.68], [-7.48, 1.95, 30.05], [-2.18, 4.99, 30.05], [-5.81, 5.01, 29.39], [-0.58, 1.93, 29.41], [-9.19, 1.96, 28.96], [-6.77, 0.57, 28.78], [-3.87, 4.99, 28.85], [-1.45, 3.63, 28.82], [-6.75, 3.34, 28.74], [-1.43, 0.23, 28.81], [-9.08, 5.01, 28.62], [-4.02, 1.96, 28.7], [-0.58, 5.03, 27.4], [-8.61, 3.35, 27.75], [-8.6, 0.56, 27.76], [-5.89, 1.95, 27.63], [-3.11, 0.39, 27.8], [-3.09, 3.47, 27.78], [-7.67, 1.96, 26.75], [-2.4, 4.98, 26.71], [-10.15, 3.6, 26.64], [-4.82, 0.62, 26.6], [-10.13, 0.34, 26.65], [-2.31, 1.87, 26.68], [-4.76, 3.24, 26.46], [-0.38, 1.96, 26.03], [-5.04, 5.03, 25.82], [-3.74, 1.9, 25.48], [-3.72, 0.57, 24.11]], "relaxed_positions_A": [[-7.06, 2.04, 6.55], [-5.3, 1.02, 7.13], [-7.06, 6.11, 8.91], [-5.29, 1.02, 10.7], [-7.06, 2.04, 11.22], [-5.29, 1.02, 12.85], [-7.05, 2.04, 13.37], [-7.05, 0.0, 15.16], [-7.05, 2.04, 16.96], [-5.29, 1.02, 17.48], [-7.06, 2.02, 19.11], [-5.29, 1.02, 19.6], [-7.11, 6.01, 21.39], [-5.51, 0.8, 23.06], [-7.1, 1.88, 23.75], [-8.82, 5.09, 6.55], [-7.06, 4.07, 7.13], [-8.82, 3.05, 8.91], [-7.06, 4.07, 10.7], [-8.82, 5.09, 11.22], [-7.05, 4.07, 12.85], [-8.82, 5.09, 13.37], [-8.82, 3.05, 15.16], [-8.82, 5.09, 16.96], [-7.05, 4.07, 17.48], [-8.81, 5.07, 19.1], [-7.05, 4.04, 19.62], [-8.86, 3.0, 21.44], [-7.14, 3.88, 23.18], [-8.79, 5.04, 23.79], [-3.53, 2.04, 6.55], [-1.77, 1.02, 7.13], [-3.53, 6.11, 8.91], [-1.77, 1.02, 10.7], [-3.53, 2.04, 11.22], [-1.76, 1.02, 12.85], [-3.53, 2.04, 13.37], [-3.53, 0.0, 15.16], [-3.53, 2.04, 16.96], [-1.76, 1.02, 17.48], [-3.53, 2.05, 19.1], [-1.76, 1.03, 19.62], [-3.55, 0.04, 21.34], [-1.83, 1.21, 23.24], [-2.86, 2.84, 24.17], [-5.29, 5.09, 6.55], [-3.53, 4.07, 7.13], [-5.3, 3.05, 8.91], [-3.53, 4.07, 10.7], [-5.3, 5.09, 11.22], [-3.53, 4.07, 12.85], [-5.29, 5.09, 13.37], [-5.29, 3.05, 15.16], [-5.29, 5.09, 16.96], [-3.53, 4.07, 17.48], [-5.3, 5.07, 19.11], [-3.53, 4.08, 19.64], [-5.26, 3.0, 21.5], [-3.27, 4.57, 23.37], [-5.58, 4.93, 23.96], [-0.0, 2.04, 6.55], [-8.82, 1.02, 7.13], [-0.0, 6.11, 8.91], [-8.82, 1.02, 10.7], [-0.0, 2.04, 11.22], [-8.82, 1.02, 12.85], [0.0, 2.04, 13.37], [0.0, 0.0, 15.16], [0.0, 2.04, 16.96], [-8.82, 1.02, 17.48], [-0.0, 2.04, 19.09], [-8.84, 1.0, 19.62], [-10.56, 0.04, 21.4], [-8.88, 0.92, 23.28], [0.0, 2.04, 23.98], [-1.77, 5.09, 6.55], [-0.0, 4.07, 7.13], [-1.77, 3.05, 8.91], [-0.0, 4.07, 10.7], [-1.77, 5.09, 11.22], [0.0, 4.07, 12.85], [-1.76, 5.09, 13.37], [-1.76, 3.05, 15.16], [-1.76, 5.09, 16.96], [0.0, 4.07, 17.48], [-1.76, 5.1, 19.1], [-0.0, 4.08, 19.63], [-1.75, 3.13, 21.43], [-10.54, 4.11, 23.28], [-1.46, 5.34, 23.73], [-2.5, 0.46, 45.26], [-2.27, 5.3, 44.04], [-2.27, 1.95, 44.18], [-5.71, 5.2, 43.01], [-3.81, 5.16, 42.8], [-1.75, 3.63, 43.42], [-6.62, 0.7, 42.72], [-1.38, 0.32, 42.75], [-6.63, 3.58, 42.74], [-3.85, 2.04, 42.74], [-9.11, 5.24, 42.61], [-5.63, 2.13, 41.96], [-3.02, 0.53, 41.64], [-3.03, 3.58, 41.78], [-0.25, 5.33, 41.69], [-8.19, 3.8, 41.66], [-8.15, 0.49, 41.62], [-2.1, 5.03, 40.74], [-7.65, 2.15, 40.78], [-4.68, 0.7, 40.59], [-10.01, 3.81, 40.68], [-2.3, 2.1, 40.61], [-4.71, 3.44, 40.63], [-7.55, 5.18, 40.44], [-9.95, 0.49, 40.55], [-5.57, 5.13, 39.99], [-0.38, 2.17, 40.03], [-3.95, 2.1, 39.4], [-9.23, 5.17, 39.34], [-2.18, 5.14, 38.75], [-7.48, 2.1, 38.77], [-5.53, 2.07, 38.15], [-3.17, 0.72, 38.15], [-0.24, 5.12, 38.15], [-8.46, 3.77, 38.15], [-3.12, 3.48, 38.12], [-8.41, 0.42, 38.12], [-5.71, 5.12, 38.06], [-0.42, 2.07, 38.06], [-7.47, 5.14, 37.03], [-4.83, 3.61, 37.03], [-4.82, 0.55, 37.03], [-2.18, 2.08, 37.03], [-10.12, 0.55, 37.03], [-10.12, 3.61, 37.03], [-3.94, 2.09, 36.0], [-9.23, 5.15, 36.0], [-6.53, 3.74, 35.94], [-1.24, 0.68, 35.94], [-4.12, 5.15, 35.91], [-6.48, 0.39, 35.9], [-9.41, 2.09, 35.91], [-1.19, 3.44, 35.9], [-7.48, 2.06, 35.34], [-2.19, 5.11, 35.34], [-5.72, 5.11, 34.69], [-0.43, 2.06, 34.69], [-3.96, 2.05, 34.04], [-9.25, 5.11, 34.04], [-7.32, 5.07, 33.47], [-4.97, 3.72, 33.47], [-2.03, 2.02, 33.47], [-10.26, 0.67, 33.47], [-4.91, 0.37, 33.44], [-10.21, 3.43, 33.44], [-7.5, 2.02, 33.38], [-2.21, 5.08, 33.38], [-9.26, 2.03, 32.35], [-6.62, 0.5, 32.35], [-6.62, 3.56, 32.35], [-3.97, 5.09, 32.35], [-1.33, 3.56, 32.35], [-1.33, 0.5, 32.35], [-5.73, 5.1, 31.32], [-0.44, 2.04, 31.32], [-8.32, 0.63, 31.26], [-3.03, 3.69, 31.26], [-5.92, 2.04, 31.23], [-8.27, 3.39, 31.23], [-0.62, 5.1, 31.23], [-2.98, 0.34, 31.23], [-9.27, 5.06, 30.62], [-3.98, 2.01, 30.66], [-7.5, 2.0, 30.03], [-2.22, 5.05, 30.03], [-5.79, 5.05, 29.36], [-0.57, 1.98, 29.38], [-9.15, 1.97, 28.9], [-6.78, 0.6, 28.78], [-3.85, 5.0, 28.84], [-1.44, 3.67, 28.83], [-6.75, 3.39, 28.76], [-1.43, 0.3, 28.82], [-9.26, 5.03, 28.63], [-4.03, 1.97, 28.72], [-0.48, 5.04, 27.61], [-8.56, 3.37, 27.73], [-8.57, 0.58, 27.71], [-5.83, 1.97, 27.7], [-3.1, 0.41, 27.77], [-3.07, 3.51, 27.75], [-7.61, 1.98, 26.77], [-2.31, 5.03, 26.77], [-10.12, 3.6, 26.67], [-4.81, 0.58, 26.65], [-10.12, 0.38, 26.66], [-2.33, 1.94, 26.67], [-4.7, 3.28, 26.53], [-0.38, 1.99, 26.03], [-5.06, 5.01, 25.83], [-3.78, 1.84, 25.49], [-3.7, 0.51, 24.14]], "largest_force_eV_per_A": 0.046}, "notes_on_the_results": {"warnings": ["Alone, the slab of ZnCr₂O₄ has states deep in its gap, as a face that isn't fully reconstructed does. Its bare levels, the dipole and the work may therefore be far from a real surface's, and so may the line-up where the crystals hardly bond.", "The joined cell has rearranged, moving an atom of O in ZnCr₂O₄ by 2.4 Å, and another search could end elsewhere.", "Alone, the slab of ZnCr₂O₄ has rearranged, moving an atom of O by 2.4 Å, much as in the joined cell. Its bare levels are that slab's, and the work is measured against it."]}, "run_times": ["structure search with the learned potential PET-MAD and D3 (202 atoms): 725 s on 16 vCPUs (AMD EPYC).", "r²SCAN+rVV10 potentials and edges of a bulk crystal in our DFT code, 2 runs (10 to 14 atoms): 7 to 23 s each on 16 vCPUs (AMD EPYC, Intel Xeon).", "HSE06 band edges of a bulk crystal in our DFT code, 2 runs (10 to 14 atoms): 10 to 87 s each on 16 vCPUs (AMD EPYC).", "r²SCAN+rVV10 relaxation of a slab in our DFT code, 2 runs (202 atoms): 1,351 to 2,206 s each on 60 vCPUs (Intel Xeon).", "r²SCAN+rVV10 single point of a slab in our DFT code, 2 runs (202 atoms): 296 to 464 s each on 60 vCPUs (Intel Xeon).", "r²SCAN+rVV10 relaxation of a slab in our DFT code, 3 runs (90 to 112 atoms): 74 to 2,888 s each on 16 vCPUs (Intel Xeon).", "r²SCAN+rVV10 single point of a slab in our DFT code, 3 runs (90 to 112 atoms): 35 to 238 s each on 16 vCPUs (AMD EPYC, Intel Xeon)."]}